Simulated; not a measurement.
{"property": "local vibrational modes of a defect", "host": "hafnon, HfSiO₄", "formula": "HfSiO4", "defect": "P on a site of Si paired with a vacancy of Hf", "symbol": "P_Si–v_Hf", "charge": "-1", "space_group_of_the_host": "I4_1/amd", "series": ["Local modes of P on a site of Si paired with another defect, in hafnon, HfSiO₄", "Local modes of P_Si–v_Hf in hafnon, HfSiO₄, by charge", "Local modes of P_Si–v_Hf(-1) across hosts"], "method": "Every value is calculated by DFT, and not measured, in the plane-wave PAW program VASP 6.6.1, and is in the meta-GGA r²SCAN unless it's under another method's name. The cell has 96 sites, on the lattice of r²SCAN in our DFT code, with one mean-value k-point, a cutoff of 500 eV and the PAW files Hf_sv_GW, O_GW_new, P_GW and Si. Its charge has a uniform background, and its forces no correction for that. Each run began with a rough one in PBEsol, from neutral atoms, whose mismatch in charge can set off a BRMIX warning there. The form and spin that it starts from were the lowest at this charge in HSE06, in a search of many sites, shapes and spins in our DFT code, on an earlier build, in which this charge is stable for some Fermi levels. That leaves out states whose carrier spreads into the host's bands. Such a search misses a lower form in about 4% of cases. r²SCAN relaxed that start, and moved each light atom (P#2 and O#1) by ±0.02 Å along three axes. The other force constants began as the perfect supercell's in r²SCAN, with guessed springs for new bonds. Those that a local mode needs were then calculated, by further moves along it, until at least 95% of it lay along calculated moves. That analysis is by our own code. To compare methods, the screened hybrid HSE06 and the GGAs PBEsol and RPBE were each set to relax the defect in that cell, and to move it there along the highest of those modes, up to three (only the highest of a degenerate set), allowing for a small change in their shape. As a check, r²SCAN did the same in a larger cell, of 180 sites. All keep that one lattice. Each method's own would change its values. There is no dispersion term, spin–orbit coupling, temperature or zero-point expansion of the lattice.", "lab_check": "For modes of heavier atoms, r²SCAN passed a check against 45 measured lines in semiconductors, with none in an oxide. It found no mode for one. Its harmonic values of the rest were 2.0% off on average and 9% at worst, and its changes between defects in one host were 8% off, with the right sign in 269 of the 270 that were over 3%. HSE06 was about 2% off, and PBEsol and RPBE 3 to 4% too low. Over both H and heavier atoms, 45 isotope shifts were 4.6% off. Most of the measured lines were read in abstracts, reviews and tables, and no mode in a gap of the host's bands was among them.", "known_error": "In 95 defects in oxides, nitrides and other crystals with wide gaps, a cell of about twice this size changed local modes by 0.5% on average and 2.6% at most, but for one that relaxed otherwise. A 2×2×2 k-mesh changed those of about 120 defects by 0.2% on average and 3% at most. Harder PAW files at 950 eV changed 115 defects' modes by 0.5% on average and 7% at most. Moving every atom changed three defects' by at most 0.2%. A mode near a band's edge can count as local in one cell and not in another, and one can be missed if it's weakly localised, above all in a gap, or if it lies mostly on a displaced neighbour. Under 1,000 cm⁻¹ HSE06's values, which come from its forces, are now and then rough. ", "definitions": "A local mode here lies outside the perfect crystal's phonon bands (over 1% above their top, or in a gap and 2.5% clear of them), and has at least 30% of its kinetic energy on the light atoms and their neighbours. The defect's other atoms may have modes of their own, which are given apart, and only where they were calculated and lie over 2% above the bands. The point group is that of the atoms within about 3 Å of the defect, to 0.05 Å. Modes that it makes degenerate are given as one, at their mean, since the cell's shape and its k-points can split them, and can lower the point group too. Wavenumbers are harmonic unless they're called anharmonic, and are for each element's commonest isotope. Whether a mode shows in infrared absorption or Raman scattering isn't calculated. A light atom's force constants and own wavenumbers are with every other atom held, along its three principal axes, and aren't lines of a spectrum. Its quartiles are those of the wavenumbers among which its kinetic energy along that axis is shared once all atoms move. Inside the host's bands these are rough, since they rest mostly on the perfect crystal's force constants, and are no sharp lines. A small v is a vacancy.", "notes": ["It may have further local modes, whose calculation didn't settle."], "structure_in_r²SCAN": {"shape": "One P lies on a 4-fold site of Si, with 4 O at 1.50 to 1.56 Å. An 8-fold site of Hf is empty, 3.67 Å from the P. Of the host's other atoms, these have drawn together: O–O from 2.83 to 1.49 Å.", "point_group": "C1", "atoms_Å": {"O#1": "0.000 0.000 0.000", "P#2": "-4.911 -0.389 0.498", "O#3": "-0.944 0.667 0.935", "O#4": "-3.782 -0.362 -0.491", "O#5": "-6.165 -0.415 -0.399", "O#6": "-4.915 0.787 1.520", "O#7": "-4.862 -1.554 1.534", "Si#8": "1.542 -0.295 0.641"}, "largest_force_left_eV/Å": 0.004}, "electrons_in_r²SCAN": {"net_spin_μB": 0, "least_gap_within_one_spin_at_the_k_point_eV": 3.61, "energies_of_other_net_spins_above_it_unrelaxed_eV": {"2 μB": 3.22}}, "top_of_the_host's_phonon_bands_in_r²SCAN": "1117 cm⁻¹, from the force constants of a perfect cell of 180 sites. Those lack the long-range field of the longest longitudinal optical waves, which may lie higher, or in a gap. Without that field a gap among the optical bands can also close, and a mode in it then isn't listed.", "local_modes": [{"r²SCAN_wavenumber_cm⁻¹": 1180, "degeneracy": 1, "lies": "6% above the host's phonon bands, but so near them that the longest longitudinal optical waves, which the cell lacks, may reach it", "motion": "It mainly stretches O#4–P#2.", "shares_of_its_kinetic_energy": {"O#4": 0.41, "P#2": 0.35, "O#6": 0.04, "O#7": 0.03}, "moves_for_a_longest_of_1": {"P#2": "-0.38 -0.01 0.55", "O#4": "0.77 0.01 -0.64", "O#5": "-0.03 0.00 -0.06", "O#6": "0.02 -0.22 -0.19", "O#7": "0.01 0.22 -0.18"}, "changes_of_bonds_with_those_moves": {"P#2–O#4": 1.64, "P#2–O#6": -0.65, "P#2–O#7": -0.64}, "direction_of_P#2's_move": "34° from the c axis", "isotopes_in_r²SCAN": [{"change": "¹⁸O in place of ¹⁶O at O#4", "wavenumber_cm⁻¹": 1157, "shift_cm⁻¹": -22.4}], "by_method_cm⁻¹": {"r²SCAN": 1180, "HSE06": 1195, "PBEsol": 1155, "RPBE": 1157, "r²SCAN in the larger cell": 1184}, "methods'_range_as_%_of_their_mean": 3.4}, {"r²SCAN_wavenumber_cm⁻¹": 716, "degeneracy": 1, "lies": "in the gap between the host's phonon bands, from 681 to 877 cm⁻¹, but so near them that the longest longitudinal optical waves, which the cell lacks, may reach it", "shares_of_its_kinetic_energy": {"O#1": 0.37, "Si#8": 0.27, "O#3": 0.2}, "moves_for_a_longest_of_1": {"O#1": "-0.34 -0.20 -0.92", "O#3": "-0.39 0.49 0.37", "Si#8": "0.54 -0.03 0.36"}, "changes_of_bonds_with_those_moves": {"O#1–O#3": 1.15, "O#1–Si#8": 1.25}, "direction_of_O#1's_move": "23° from the c axis", "isotopes_in_r²SCAN": [{"change": "¹⁸O in place of ¹⁶O at O#1", "wavenumber_cm⁻¹": 702, "shift_cm⁻¹": -14.2}], "by_method_cm⁻¹": {"r²SCAN": 716, "HSE06": 733, "PBEsol": 704, "RPBE": 700, "r²SCAN in the larger cell": 714}, "methods'_range_as_%_of_their_mean": 4.5}], "light_atoms_in_r²SCAN": [{"atom": "P#2", "neighbours_Å": {"O#4": 1.501, "O#5": 1.543, "O#6": 1.558, "O#7": 1.559}, "principal_axes": [{"axis": "-0.40 -0.01 0.92", "force_constant_eV/Å²": 78.4, "own_wavenumber_cm⁻¹": 830, "quartiles_cm⁻¹": [350, 660, 1180]}, {"axis": "-0.92 -0.04 -0.40", "force_constant_eV/Å²": 59.8, "own_wavenumber_cm⁻¹": 724, "quartiles_cm⁻¹": [250, 640, 1030]}, {"axis": "-0.04 1.00 0.00", "force_constant_eV/Å²": 50.7, "own_wavenumber_cm⁻¹": 667, "quartiles_cm⁻¹": [350, 550, 950]}]}, {"atom": "O#1", "neighbours_Å": {"O#3": 1.487, "Si#8": 1.695}, "angle_between_them_°": 115, "principal_axes": [{"axis": "-0.93 0.35 0.07", "force_constant_eV/Å²": 31.1, "own_wavenumber_cm⁻¹": 728, "quartiles_cm⁻¹": [360, 880, 900]}, {"axis": "0.16 0.23 0.96", "force_constant_eV/Å²": 17.1, "own_wavenumber_cm⁻¹": 539, "quartiles_cm⁻¹": [290, 490, 720]}, {"axis": "0.32 0.91 -0.27", "force_constant_eV/Å²": 5.51, "own_wavenumber_cm⁻¹": 306, "quartiles_cm⁻¹": [210, 300, 360]}]}], "bonds_by_method_Å": {"mean from P#2 to O#4, O#5, O#6 and O#7": {"r²SCAN": 1.54, "HSE06": 1.538, "PBEsol": 1.551, "RPBE": 1.553, "r²SCAN in the larger cell": 1.541}, "O#1–O#3": {"r²SCAN": 1.487, "HSE06": 1.449, "PBEsol": 1.476, "RPBE": 1.5, "r²SCAN in the larger cell": 1.487}}, "host_crystal": {"primitive_cell_Å": ["3.2906 3.2906 2.9854", "-3.2906 -3.2906 2.9854", "3.2906 -3.2906 -2.9854"], "supercell_matrices": {"96 sites": [[-2, 0, 0], [0, 0, -2], [-2, -2, -2]]}}, "run_times": ["r²SCAN relaxation, force constants and local modes, in VASP, in the small cell (95 atoms): 9,563 s on 16 vCPUs (AMD EPYC).", "HSE06 relaxation and displacements, in VASP, in the small cell (95 atoms): 4,642 s on 32 vCPUs (Intel Xeon).", "PBEsol relaxation and displacements, in VASP, in the small cell (95 atoms): 917 s on 16 vCPUs (AMD EPYC).", "RPBE relaxation and displacements, in VASP, in the small cell (95 atoms): 887 s on 16 vCPUs (Intel Xeon).", "r²SCAN relaxation and displacements, in VASP, in the main cell (179 atoms): 3,875 s on 32 vCPUs (AMD EPYC).", "r²SCAN single point at another spin, in VASP, in the small cell (95 atoms): 272 s on 16 vCPUs (AMD EPYC)."]}